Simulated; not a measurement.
{"property": "nucleation of a metal on a surface: a small cluster, flat against heaped", "metal": "In", "atoms": 3, "substrate": "monolayer 1T-HfS₂", "series": ["In clusters on monolayer 1T-HfS₂, by the number of atoms", "Clusters of 3 atoms on monolayer 1T-HfS₂, by the metal", "Clusters of 3 In atoms, by the substrate"], "slab": "It's one free-standing layer. Its cell has 48 atoms.", "method": "Plane-wave PAW DFT, with a dipole correction, a 2×2 k-mesh and 0.03 eV of Gaussian smearing, from which the energies are extrapolated to none. r²SCAN+rVV10 (cutoff 450 eV) chose the structures. PBEsol (420 eV) and rev-vdW-DF2 (420 eV) relaxed those again wherever they give a value, with no wider search. Each of these has its own lattice constant. In the DFT code each final energy had a search for lower electronic states with collinear spins, which doesn't try every magnetic order. There is no spin–orbit, zero-point or thermal term, and no vibrations were calculated. The free atom is in each method's lowest state, which needn't be the real atom's.", "search": "The learned potentials PET-MAD-S v1.6.0 and PET-OMat-S v1.0.0 (with D3) and a third one relaxed 370 random, grown and altered starts, and any that split or came within 4.3 Å of its periodic image was dropped. r²SCAN+rVV10 at 450 eV on a 1×1 k-mesh shifted off Γ began to relax 14 of their low structures, and went on with 8, of which 4 had the full settings. A potential also chose some of the relaxations' steps, but every structure here ends on DFT's own forces (at most 0.06 eV/Å, or 0.08 in the other relaxed methods).", "definitions": "A cluster is heaped if an atom sits on top of others, or stands over 1.2 Å above one and clearly further from the slab, so an upright one counts. Any other is called flat, and can be tilted, puckered or even three-dimensional. Either may be a saddle. One under which a bond of the slab has parted counts apart, as reacted. Reactions, alloying and defects weren't searched for. But for their difference, the energies are of the lower of flat and heaped, and a positive binding is a gain.", "known_errors": "This method missed our own marks against measurements. In r²SCAN+rVV10, dimers' binding on metals had a median error of 47% (0.09 eV; always guessing the measured median gives 34%), too strong in 6 of 14, with the right sign in 10 of 11 changes over 0.1 eV. Lone atoms' binding, nearly all on metals, had a median error of 26% (0.53 eV; always guessing the measured median gives 15%), too strong in 21 of 26, with the right sign in 48 of 62 changes over 0.1 eV. Whether the flat cluster of six is the lower gave the observed wetting in 50 of 59 pairs, and wrongly said 'wets' in 9 and 'does not wet' in 0, while guessing that metals alone are wetted gets 50. No nitride, silica or passivated face was among these. A search of twice the effort from another seed, on 25 random pairs of this sort, ended over 0.1 eV lower for 8 of 129 structures and as much higher for 1 (by at most 1.2 eV, or 11% of that one's binding against free atoms). It found 6 forms that the first hadn't, and missed 3. With a denser mesh (and a metal one layer thicker) or a wider sheet, the binding per atom of 12 clusters of four against free atoms moved by at most 0.09 eV (2%). Heaped less flat moved by at most 0.11 eV (10% of its mean size), but for one case whose new search missed the lowest heap, by 2.0 eV.", "doubts": ["Some of these results are doubtful; see the notes after them."], "energies_eV": {"heaped less flat, for the whole cluster (positive if flat is lower)": {"r²SCAN+rVV10": 0.99, "PBEsol": 0.95}, "binding per atom, against lone adatoms": {"r²SCAN+rVV10": -0.13, "PBEsol": -0.12, "rev-vdW-DF2": -0.15}, "binding of the last atom, against a lone adatom": {"r²SCAN+rVV10": -0.2, "PBEsol": -0.19}, "binding per atom, against free atoms": {"r²SCAN+rVV10": 2.13, "PBEsol": 2.38, "rev-vdW-DF2": 2.19}}, "agreement_on_the_sign": {"heaped less flat, for the whole cluster (positive if flat is lower)": "all 2 methods agree", "binding per atom, against lone adatoms": "all 3 methods agree"}, "changes_of_form": ["In rev-vdW-DF2 the heaped cluster fell apart."], "structures_in_r²SCAN+rVV10": {"surface_cell_ang": [[14.53, 0.0], [7.27, 12.59]], "flat": {"shape": "planar", "raised_atoms": 0, "distances_between_neighbours_ang": [3.83, 3.83], "each_atom's_nearest_in_the_slab_ang": ["S 2.79, S 2.89, S 2.97", "S 2.80, S 2.85, S 3.02", "S 2.80, S 2.86, S 3.02"], "heights_over_the_clean_slab's_highest_atom_but_H_ang": [1.99, 2.01, 2.01], "largest_move_of_a_slab_atom_but_H_ang": 0.18, "bader_charge_e": 1.98, "atoms'_Hirshfeld_moments_muB": [0.0, 0.0, 0.0], "moment_of_the_cell_muB": 0.0, "work_function_eV": 3.99, "binding_within_the_cluster_lifted_off_and_frozen_eV": 1.77, "binding_of_that_frozen_cluster_to_the_slab_eV": 4.63, "distance_to_its_periodic_image_ang": 9.4, "atoms_from_its_middle_ang": ["In -0.68 -1.15 -0.01", "In 3.16 -1.08 0.01", "In -2.48 2.23 0.00"], "nearest_slab_atoms_ang": ["S -0.61 -3.10 -2.01", "S 4.79 -0.03 -2.00", "S -4.20 3.11 -2.02", "S 3.01 -3.11 -2.00", "S -0.65 3.10 -2.01", "S -2.39 0.01 -2.04", "S 1.19 -0.04 -2.03"]}, "heaped": {"shape": "planar", "raised_atoms": 1, "distances_between_neighbours_ang": [3.13, 3.13, 3.76], "each_atom's_nearest_in_the_slab_ang": ["S 4.50", "S 2.66, S 2.72, S 2.84", "S 2.66, S 2.72, S 2.83"], "heights_over_the_clean_slab's_highest_atom_but_H_ang": [4.29, 1.78, 1.78], "largest_move_of_a_slab_atom_but_H_ang": 0.24, "bader_charge_e": 1.69, "atoms'_Hirshfeld_moments_muB": [0.0, 0.0, 0.0], "moment_of_the_cell_muB": 0.0, "work_function_eV": 3.72, "binding_within_the_cluster_lifted_off_and_frozen_eV": 3.01, "binding_of_that_frozen_cluster_to_the_slab_eV": 2.4, "distance_to_its_periodic_image_ang": 10.8, "atoms_from_its_middle_ang": ["In 0.04 0.02 1.67", "In 0.92 -1.64 -0.83", "In -0.96 1.62 -0.84"], "nearest_slab_atoms_ang": ["S -2.68 2.58 -2.63", "S 0.89 -3.61 -2.63", "S 0.85 2.58 -2.63", "S 2.66 -0.55 -2.63", "S -0.90 -0.52 -2.70"]}}, "lone_adatom": {"binding_against_the_free_atom_eV": {"r²SCAN+rVV10": 2.26, "PBEsol": 2.51, "rev-vdW-DF2": 2.34}, "in_r²SCAN+rVV10": {"each_atom's_nearest_in_the_slab_ang": ["S 2.89, S 2.89, S 2.89"], "heights_over_the_clean_slab's_highest_atom_but_H_ang": [2.0], "largest_move_of_a_slab_atom_but_H_ang": 0.09, "bader_charge_e": 0.75, "atoms'_Hirshfeld_moments_muB": [0.0], "moment_of_the_cell_muB": 0.0, "work_function_eV": 4.58}}, "free_atom's_unpaired_electrons": {"r²SCAN+rVV10": 1.0, "PBEsol": 1.0, "rev-vdW-DF2": 1.0, "HSE06+D3(BJ)": 1.0}, "clean_slab_in_r²SCAN+rVV10": {"band_edges_from_the_vacuum_on_a_3x3_mesh_through_Gamma_eV": [-6.71, -5.08]}, "other_runs": "Those of the lone adatom, the clean slab and the other references are in this pair's record of two atoms, and each smaller cluster's in its own.", "notes_on_the_results": {"doubts": ["The program questioned the state or energy of the lone adatom in HSE06+D3(BJ) (dispersion_reference_change, excitonic_instability), the flat cluster of 2 in HSE06+D3(BJ) (excitonic_instability) and the heaped cluster of 2 in HSE06+D3(BJ) (excitonic_instability)."]}, "run_times": ["relaxations with a learned potential, and not DFT, 3 runs (51 atoms): 1 to 12 s each on one shared H100.", "search for a cluster's structures on the learned potential PET-MAD-S v1.6.0 (51 atoms): 119 s on 8 vCPUs (Intel Xeon).", "search for a cluster's structures on the learned potential PET-OMat-S v1.0.0 (51 atoms): 130 s on 8 vCPUs (Intel Xeon).", "r²SCAN+rVV10 points of a first look at a cluster, in the DFT code, 5 runs (51 atoms): 12 to 26 s each on one H100.", "r²SCAN+rVV10 points of a first look at a cluster (first steps chosen on PET-MAD-S v1.6.0, corrected to them), in the DFT code, 7 runs (51 atoms): 18 to 43 s each on one H100.", "r²SCAN+rVV10 points of a first look at a cluster (first steps chosen on PET-OMat-S v1.0.0, corrected to them), in the DFT code, 2 runs (51 atoms): 17 to 18 s each on one H100.", "r²SCAN+rVV10 points that relax a cluster, in the DFT code, 2 runs (51 atoms): 9 s each on one H100.", "r²SCAN+rVV10 points that relax a cluster (first steps chosen on PET-OMat-S v1.0.0, corrected to them), in the DFT code (51 atoms): 25 s on one H100.", "r²SCAN+rVV10 points that relax a cluster, with the search for lower states, in the DFT code, 3 runs (51 atoms): 24 to 32 s each on one H100.", "r²SCAN+rVV10 points that relax a cluster, with the search for lower states (first steps chosen on PET-OMat-S v1.0.0, corrected to them), in the DFT code (51 atoms): 52 s on one H100.", "PBEsol points that relax a cluster, with the search for lower states, in the DFT code, 2 runs (51 atoms): 15 to 25 s each on one H100.", "rev-vdW-DF2 points that relax a cluster, with the search for lower states, in the DFT code, 2 runs (51 atoms): 23 to 38 s each on one H100.", "r²SCAN+rVV10 single points of a cluster lifted off its slab, with the search for lower states, in the DFT code, 2 runs (3 atoms): 10 to 12 s each on one H100."]}